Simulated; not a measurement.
{"subject": "Diffusion of Cu in place of Ni, with one Ni vacancy, along the Σ5 (310)[001] symmetric tilt boundary of NiAl (CsCl type)", "series": ["Vacancies, alone or with a guest, diffusing along the Σ5 (310)[001] symmetric tilt boundary of NiAl (CsCl type), in which the moving element changes", "Diffusion of Cu in place of Ni, with one Ni vacancy, along grain boundaries of NiAl (CsCl type), in which the boundary changes"], "method": "Plane-wave PAW r²SCAN, at a cutoff of 480 eV, with no spin–orbit coupling, zero-point energy, tunnelling or entropy. The periodic cell has 168 sites and one defect, 8.6 Å from its images. Its size is fixed, as are the atoms at its second boundary, 13.1 Å away. The perfect crystal's cell has 128 sites, and meshes that are about as dense. A learned potential proposed the defect's forms and the hops between them, some of several atoms at once, within about 4.5 Å of the boundary. An optimiser of ours then relaxed on r²SCAN's forces the forms that might be lowest, and the forms and saddles of the lowest routes, aiming at 0.03 eV/Å, on 5 k-points and with a Gaussian smearing of 0.25 eV. Those runs had no spin. It passed by those of the host's hops that the potential, corrected by the case's DFT results, put about 0.3 eV or more under their route's top. Hops in which atoms pass from site to site in a ring round the cell, or that take an antisite about half its width from the rest of the defect, were left out. Each relaxed hop was traced from end to end, in steps that move no atom by more than about 1 Å, so a short one may have no points but its ends and its top. No frequencies were calculated. Each energy is a single point on 28 k-points, with a search for lower electronic states, extrapolated from a smearing of 0.15 eV. There the program solves a few k-points and interpolates to the rest, and the search's trials take a coarser mesh. The other methods are such single points on r²SCAN's deciding structures, on 28 k-points, scaled to their own volume of NiAl: PBEsol (360 eV, lengths × 0.9993) and RPBE (360 eV, lengths × 1.0186). Lengths, charges and moments are r²SCAN's. A route is a chain of hops that carries Cu on without end, at least partly along the named direction, and its migration barrier is its highest point over that defect's lowest form. A guest and its vacancy or extra atom travel together, within about half the cell's width, so routes on which they part are left out. Of the host's atoms only Ni was sent from site to site, so forms and routes with antisites weren't sought, though any that turned up count. They could raise or lower the barrier. Each migration barrier counts from the lowest state in its own cell, so where the boundary binds the mover it can have a higher one than the crystal and still carry more.", "known_errors": "In random cases without a gap, a second search, twice as hard and on another potential, changed the easiest direction's value by 0.03 eV on average (2% of the mean value), and by over 0.1 eV in 4 of 32, and the other direction's by 0.02 eV on average (1% of the mean value), and by over 0.1 eV in 3 of 32. In tests, mostly of metals' grain boundaries, a new search in a cell of about twice the area changed the easiest direction's value by 0.15 eV on average (8% of the mean value), and by over 0.1 eV in 7 of 12, and the other direction's by 0.13 eV on average (6% of the mean value), and by over 0.1 eV in 3 of 11. One ordered boundary or interface at 0 K isn't a real one, which is more disordered and has many routes. ", "lab_check": "Too few measurements could be compared to pass or fail our migration barriers in conducting compounds. The mean error of r²SCAN was 1.56 eV for 3 loosely measured activation energies of guests in films of TiN (205% of their size, with all of ours too high). Such measurements disagree widely, and a film may have open gaps between its grains.", "clean_boundary": {"method": "r²SCAN", "crystal": "CsCl type", "sigma": 5, "disorientation_deg": 36.87, "energy_J_m2": 1.22, "excess_volume_A": 0.39, "work_of_separation_J_m2": 3.52, "roomiest_hole_radius_A": 2.18, "roomiest_hole_radius_in_the_bulk_A": 1.6, "repeat_in_coincidence_cells": 1, "found_by": "A search of 664 trials on interatomic potentials, ranked by the learned PET-MAD, varied the grains' slide, the boundary's number of atoms and its repeat, at the crystal's composition. r²SCAN relaxed the lowest candidates, and this is the lowest of those that ended soundly, or the simplest that ties with it."}, "doubts": ["At the boundary a lone Ni vacancy's lowest route passes through antisites in r²SCAN. Those weren't sought systematically beside the guest, so the guest's barrier may be too high, and its values don't compare with that vacancy's."], "in_the_perfect_crystal": [{"defect": "Cu in place of Ni, with one Ni vacancy", "searched": {"PET-MAD": {"starts": 20, "forms": 4, "paths": 13}, "r²SCAN": {"forms": 4, "paths": 2}}, "forms": [{"form": "A", "Cu": {"neighbours_A": {"Al": [2.5, 2.5, 2.5, 2.52, 2.52, 2.52, 2.53, 2.55], "Ni": [2.85, 2.85, 2.85, 2.89, 2.89, 2.89]}, "next_atom_beyond_those_A": 4.03, "Voronoi_volume_A3": 12.2, "from_the_nearest_Ni_site_A": 0.03, "Bader_charge_e": -1.44}, "emptiest_Ni_site_before_it_was_emptied": {"neighbours_A": {"Al": [2.48, 2.48, 2.48, 2.48, 2.48, 2.48, 2.48, 2.48], "Ni": [2.86, 2.86, 2.86, 2.86, 2.86, 2.86]}, "next_atom_beyond_those_A": 4.05, "Voronoi_volume_A3": 11.7}, "nearest_atom_to_that_site_now_A": 2.38, "Cu_to_that_A": 4.93, "over_the_lowest_form_eV": {"r²SCAN": 0.0}}, {"form": "B", "Cu": {"neighbours_A": {"Al": [2.5, 2.51, 2.52, 2.52, 2.52, 2.52, 2.53, 2.53], "Ni": [2.85, 2.85, 2.86, 2.86, 2.89, 2.89]}, "next_atom_beyond_those_A": 4.02, "Voronoi_volume_A3": 12.1, "from_the_nearest_Ni_site_A": 0.03, "Bader_charge_e": -1.38}, "emptiest_Ni_site_before_it_was_emptied": {"neighbours_A": {"Al": [2.48, 2.48, 2.48, 2.48, 2.48, 2.48, 2.48, 2.48], "Ni": [2.86, 2.86, 2.86, 2.86, 2.86, 2.86]}, "next_atom_beyond_those_A": 4.05, "Voronoi_volume_A3": 11.7}, "nearest_atom_to_that_site_now_A": 2.4, "Cu_to_that_A": 4.02, "over_the_lowest_form_eV": {"r²SCAN": 0.0}}, {"form": "C", "Cu": {"neighbours_A": {"Al": [2.51, 2.51, 2.51, 2.51, 2.51, 2.51, 2.51, 2.51], "Ni": [2.83, 2.83, 2.88, 2.88, 2.88, 2.88]}, "next_atom_beyond_those_A": 4.05, "Voronoi_volume_A3": 12.1, "from_the_nearest_Ni_site_A": 0.0, "Bader_charge_e": -1.45}, "emptiest_Ni_site_before_it_was_emptied": {"neighbours_A": {"Al": [2.48, 2.48, 2.48, 2.48, 2.48, 2.48, 2.48, 2.48], "Ni": [2.86, 2.86, 2.86, 2.86, 2.86, 2.86]}, "next_atom_beyond_those_A": 4.05, "Voronoi_volume_A3": 11.7}, "nearest_atom_to_that_site_now_A": 2.42, "Cu_to_that_A": 5.73, "over_the_lowest_form_eV": {"r²SCAN": 0.05}}, {"form": "D", "Cu": {"neighbours_A": {"Al": [2.5, 2.5, 2.5, 2.5, 2.52, 2.52, 2.52, 2.52], "Ni": [2.82, 2.85, 2.85, 2.85, 2.85]}, "next_atom_beyond_those_A": 4.03, "Voronoi_volume_A3": 12.2, "from_the_nearest_Ni_site_A": 0.03, "Bader_charge_e": -1.69}, "emptiest_Ni_site_before_it_was_emptied": {"neighbours_A": {"Al": [2.48, 2.48, 2.48, 2.48, 2.48, 2.48, 2.48, 2.48], "Ni": [2.86, 2.86, 2.86, 2.86, 2.86, 2.86]}, "next_atom_beyond_those_A": 4.05, "Voronoi_volume_A3": 11.7}, "nearest_atom_to_that_site_now_A": 2.43, "Cu_to_that_A": 2.9, "over_the_lowest_form_eV": {"r²SCAN": 0.08}}], "main_hops": [{"hop": 1, "between_forms": ["D", "D"], "atoms_that_move_A": [["Cu", 2.93]], "Cu_at_the_top": {"neighbours_A": {"Al": [2.27, 2.28, 2.29, 2.3]}, "next_atom_beyond_those_A": 3.16, "Voronoi_volume_A3": 15.7}, "top_over_its_two_ends_eV": {"r²SCAN": [2.32, 2.32]}, "top_over_the_lowest_form_eV": {"r²SCAN": 2.4}}, {"hop": 2, "between_forms": ["B", "D"], "atoms_that_move_A": [["Ni", 2.95]], "Ni_at_the_top": {"neighbours_A": {"Al": [2.2, 2.23, 2.27, 2.32]}, "next_atom_beyond_those_A": 3.03, "Voronoi_volume_A3": 15.3}, "top_over_its_two_ends_eV": {"r²SCAN": [2.82, 2.74]}, "top_over_the_lowest_form_eV": {"r²SCAN": 2.82}}], "lowest_route_in_any_direction": {"hops_in_a_repeat": 5, "repeat_A": 2.86, "highest_hop": 2, "migration_barrier_eV": {"r²SCAN": 2.82, "PBEsol": 2.67, "RPBE": 2.41}}}], "at_the_boundary": [{"defect": "Cu in place of Ni, with one Ni vacancy", "searched": {"PET-MAD": {"starts": 91, "forms": 97, "paths": 289}, "r²SCAN": {"forms": 13, "paths": 9, "further_tops_looked_at": 1}}, "forms": [{"form": "A", "Cu": {"height_A": 0.01, "neighbours_A": {"Al": [2.55, 2.59, 2.6, 2.79, 2.83, 2.84], "Ni": [2.57, 2.84, 2.84]}, "next_atom_beyond_those_A": 3.26, "Voronoi_volume_A3": 16.4, "from_the_nearest_Ni_site_A": 1.27}, "emptiest_Ni_site_before_it_was_emptied": {"height_A": 1.18, "neighbours_A": {"Ni": [2.36, 2.74, 2.75, 2.86, 2.86], "Al": [2.41, 2.41, 2.44, 2.44, 2.59, 2.59]}, "next_atom_beyond_those_A": 3.1, "Voronoi_volume_A3": 12.6}, "nearest_atom_to_that_site_now_A": 1.29, "Cu_to_that_A": 1.29, "over_the_lowest_form_eV": {"r²SCAN": 0.0}}, {"form": "B", "Cu": {"height_A": 1.13, "neighbours_A": {"Ni": [2.36, 2.75, 2.79, 2.85, 2.85, 3.06], "Al": [2.48, 2.48, 2.5, 2.5, 2.62, 2.63]}, "next_atom_beyond_those_A": 3.68, "Voronoi_volume_A3": 13.1, "from_the_nearest_Ni_site_A": 0.06}, "emptiest_Ni_site_before_it_was_emptied": {"height_A": 2.97, "neighbours_A": {"Al": [2.41, 2.41, 2.44, 2.44, 2.5, 2.5, 2.53, 2.53], "Ni": [2.76, 2.86, 2.86, 2.87, 2.96, 3.06]}, "next_atom_beyond_those_A": 3.98, "Voronoi_volume_A3": 11.7}, "nearest_atom_to_that_site_now_A": 2.28, "Cu_to_that_A": 5.45, "over_the_lowest_form_eV": {"r²SCAN": 0.09}}, {"form": "C", "Cu": {"height_A": 1.11, "neighbours_A": {"Ni": [2.33, 2.76, 2.81, 2.83, 2.85, 3.01], "Al": [2.46, 2.48, 2.49, 2.5, 2.65, 2.65]}, "next_atom_beyond_those_A": 3.62, "Voronoi_volume_A3": 13.1, "from_the_nearest_Ni_site_A": 0.09}, "emptiest_Ni_site_before_it_was_emptied": {"height_A": 1.18, "neighbours_A": {"Ni": [2.36, 2.74, 2.75, 2.86, 2.86], "Al": [2.41, 2.41, 2.44, 2.44, 2.59, 2.59]}, "next_atom_beyond_those_A": 3.1, "Voronoi_volume_A3": 12.6}, "nearest_atom_to_that_site_now_A": 2.19, "Cu_to_that_A": 3.67, "over_the_lowest_form_eV": {"r²SCAN": 0.17}}, {"form": "D", "Cu": {"height_A": 0.03, "neighbours_A": {"Al": [2.57, 2.57, 2.59, 2.59, 2.64, 2.64, 2.65, 2.65], "Ni": [2.85, 2.85, 2.97, 3.03, 3.04, 3.1]}, "next_atom_beyond_those_A": 4.13, "Voronoi_volume_A3": 13.9, "from_the_nearest_Ni_site_A": 0.07}, "emptiest_Ni_site_before_it_was_emptied": {"height_A": 2.01, "neighbours_A": {"Al": [2.45, 2.45, 2.46, 2.46, 2.52, 2.52, 2.6, 2.6], "Ni": [2.75, 2.85, 2.86, 2.86, 2.96]}, "next_atom_beyond_those_A": 3.97, "Voronoi_volume_A3": 12.3}, "nearest_atom_to_that_site_now_A": 2.35, "Cu_to_that_A": 4.13, "over_the_lowest_form_eV": {"r²SCAN": 0.39}}, {"form": "E", "Cu": {"height_A": 1.93, "neighbours_A": {"Al": [2.5, 2.5, 2.5, 2.5, 2.6, 2.6, 2.6, 2.6], "Ni": [2.66, 2.87, 2.87, 2.9, 3.01]}, "next_atom_beyond_those_A": 3.94, "Voronoi_volume_A3": 12.8, "from_the_nearest_Ni_site_A": 0.09}, "emptiest_Ni_site_before_it_was_emptied": {"height_A": 2.01, "neighbours_A": {"Al": [2.45, 2.45, 2.46, 2.46, 2.52, 2.52, 2.6, 2.6], "Ni": [2.75, 2.85, 2.86, 2.86, 2.96]}, "next_atom_beyond_those_A": 3.97, "Voronoi_volume_A3": 12.3}, "nearest_atom_to_that_site_now_A": 2.36, "Cu_to_that_A": 3.94, "over_the_lowest_form_eV": {"r²SCAN": 0.42}}, {"form": "F", "Cu": {"height_A": 1.96, "neighbours_A": {"Al": [2.5, 2.5, 2.5, 2.5, 2.58, 2.58, 2.63, 2.63], "Ni": [2.68, 2.86, 2.86, 2.88, 2.98]}, "next_atom_beyond_those_A": 3.97, "Voronoi_volume_A3": 12.8, "from_the_nearest_Ni_site_A": 0.05}, "emptiest_Ni_site_before_it_was_emptied": {"height_A": 0.0, "neighbours_A": {"Al": [2.55, 2.55, 2.55, 2.55, 2.56, 2.56, 2.56, 2.56], "Ni": [2.86, 2.86, 3.06, 3.06, 3.1, 3.1]}, "next_atom_beyond_those_A": 4.09, "Voronoi_volume_A3": 13.4}, "nearest_atom_to_that_site_now_A": 2.51, "Cu_to_that_A": 4.06, "over_the_lowest_form_eV": {"r²SCAN": 0.66}}], "main_hops": [{"hop": 1, "between_forms": ["A", "C"], "atoms_that_move_A": [["Ni", 2.97], ["Cu", 1.19]], "Cu_at_the_top": {"height_A": 1.17, "neighbours_A": {"Ni": [2.28, 2.61, 2.66, 2.75], "Al": [2.36, 2.44, 2.46, 2.5, 2.61, 2.7]}, "next_atom_beyond_those_A": 3.18, "Voronoi_volume_A3": 12.6}, "top_over_its_two_ends_eV": {"r²SCAN": [1.37, 1.2]}, "top_over_the_lowest_form_eV": {"r²SCAN": 1.37}}, {"hop": 2, "between_forms": ["A", "C"], "atoms_that_move_A": [["Ni", 2.92], ["Cu", 1.21]], "Cu_at_the_top": {"height_A": 1.18, "neighbours_A": {"Ni": [2.28, 2.61, 2.66, 2.75], "Al": [2.36, 2.44, 2.46, 2.5, 2.61, 2.7]}, "next_atom_beyond_those_A": 3.18, "Voronoi_volume_A3": 12.6}, "top_over_its_two_ends_eV": {"r²SCAN": [1.37, 1.2]}, "top_over_the_lowest_form_eV": {"r²SCAN": 1.37}}, {"hop": 3, "between_forms": ["D", "F"], "atoms_that_move_A": [["Cu", 4.1]], "Cu_at_the_top": {"height_A": 0.01, "neighbours_A": {"Al": [2.21, 2.21, 2.21, 2.21], "Ni": [2.55]}, "next_atom_beyond_those_A": 2.98, "Voronoi_volume_A3": 14.4}, "top_over_its_two_ends_eV": {"r²SCAN": [2.56, 2.29]}, "top_over_the_lowest_form_eV": {"r²SCAN": 2.95}}, {"hop": 4, "between_forms": ["E", "F"], "atoms_that_move_A": [["Ni", 3.99]], "Ni_at_the_top": {"height_A": 0.06, "neighbours_A": {"Al": [2.18, 2.18, 2.19, 2.19], "Cu": [2.51]}, "next_atom_beyond_those_A": 2.93, "Voronoi_volume_A3": 13.9}, "top_over_its_two_ends_eV": {"r²SCAN": [2.6, 2.36]}, "top_over_the_lowest_form_eV": {"r²SCAN": 3.02}}], "lowest_route_along_[001]": {"hops_in_a_repeat": 5, "repeat_A": {"[001]": 2.86, "[1-30]": 0.0}, "highest_hop": 2, "migration_barrier_eV": {"r²SCAN": 1.37, "PBEsol": 1.36, "RPBE": 1.25}}, "lowest_route_along_[1-30]": {"hops_in_a_repeat": 11, "repeat_A": {"[001]": 2.86, "[1-30]": 9.06}, "highest_hop": 4, "migration_barrier_eV": {"r²SCAN": 3.02, "PBEsol": 3.05, "RPBE": 2.77}}}], "result": {"in the perfect crystal": {"migration_barrier_eV": {"r²SCAN": 2.82, "PBEsol": 2.67, "RPBE": 2.41}}, "along [001]": {"migration_barrier_eV": {"r²SCAN": 1.37, "PBEsol": 1.36, "RPBE": 1.25}}, "along [1-30]": {"migration_barrier_eV": {"r²SCAN": 3.02, "PBEsol": 3.05, "RPBE": 2.77}}, "segregation_energy_eV_negative_if_bound": {"r²SCAN": -0.42, "PBEsol": -0.48, "RPBE": -0.47}, "easiest_top_over_the_lowest_state_in_the_perfect_crystal_eV": {"r²SCAN": 0.95, "PBEsol": 0.88, "RPBE": 0.78}, "easiest_direction_less_the_perfect_crystal_eV": {"r²SCAN": -1.45, "PBEsol": -1.31, "RPBE": -1.15}, "agreement": "The methods agree on the sign. In r²SCAN, PBEsol and RPBE the migration barrier is lower along the boundary. They span 0.30 eV, or 21% of the largest.", "with_the_segregation_energy_counted": {"about": "That difference plus the segregation energy is the change in the activation energy of the flux that this defect carries, while it's dilute and in equilibrium with the perfect crystal. A strongly bound one soon fills its sites, and then gains less. Another defect may carry more.", "easiest_direction_less_the_perfect_crystal_eV": {"r²SCAN": -1.87, "PBEsol": -1.79, "RPBE": -1.62}, "agreement": "The methods agree on the sign. In r²SCAN, PBEsol and RPBE that flux has a lower activation energy along the boundary. They span 0.25 eV, or 13% of the largest."}, "log10_rates": {"about": "The common logarithm of (kT/h) exp(−E/kT), per second, with that migration barrier as E. The prefactor is assumed, and entropies and correlation are left out, so it may be off by a few powers of ten. It's for a defect that is already there.", "at_100_C": {"easiest direction": {"r²SCAN": -5.6, "PBEsol": -5.5, "RPBE": -4.0, "spread": 1.6}, "perfect crystal": {"r²SCAN": -25.2, "PBEsol": -23.2, "RPBE": -19.7, "spread": 5.5}}, "at_400_C": {"easiest direction": {"r²SCAN": 2.9, "PBEsol": 3.0, "RPBE": 3.8, "spread": 0.9}, "perfect crystal": {"r²SCAN": -8.0, "PBEsol": -6.8, "RPBE": -4.9, "spread": 3.1}}}}, "structures": {"of": "Cu in place of Ni, with one Ni vacancy, at the boundary, relaxed in r²SCAN", "cell_A": [[8.5913, 0.0, 0.0], [0.0, 9.056, 0.0], [0.0, 0.0, 26.1439]], "boundary_at_z_A": 13.07, "symbols": "Al Al Al Al Al Al Al Al Al Al Al Al Al Al Al Ni Ni Ni Ni Ni Ni Ni Ni Ni Al Al Al Al Al Al Al Al Al Al Al Al Al Al Al Al Al Al Al Al Al Al Al Al Al Al Al Al Al Al Al Al Al Al Al Al Al Al Al Al Al Al Al Al Al Al Al Al Al Al Al Al Al Al Al Al Al Al Al Al Al Al Al Al Al Al Al Al Al Ni Ni Ni Ni Ni Ni Ni Ni Ni Ni Ni Ni Ni Ni Ni Ni Ni Ni Ni Ni Ni Ni Ni Ni Ni Ni Ni Ni Ni Ni Ni Ni Ni Ni Ni Ni Ni Ni Ni Ni Ni Ni Ni Ni Ni Ni Ni Ni Ni Ni Ni Ni Ni Ni Ni Ni Ni Ni Ni Ni Ni Ni Ni Ni Ni Ni Ni Ni Ni Ni Ni Ni Ni Cu", "lowest_form_A": [[1.43, 5.4, 0.0], [1.43, 2.71, 1.27], [1.43, 0.0, 1.85], [1.43, 0.0, 24.29], [1.43, 2.71, 24.87], [4.3, 5.4, 0.0], [4.3, 2.71, 1.27], [4.3, 0.0, 1.85], [4.3, 0.0, 24.29], [4.3, 2.71, 24.87], [7.16, 5.4, 0.0], [7.16, 2.71, 1.27], [7.16, 0.0, 1.85], [7.16, 0.0, 24.29], [7.16, 2.71, 24.87], [0.0, 1.01, 0.0], [0.0, 7.2, 1.18], [0.0, 7.2, 24.96], [2.86, 1.01, 0.0], [2.86, 7.2, 1.18], [2.86, 7.2, 24.96], [5.73, 1.01, 0.0], [5.73, 7.2, 1.18], [5.73, 7.2, 24.96], [1.43, 6.34, 2.92], [1.43, 3.62, 3.86], [1.44, 0.9, 4.74], [1.44, 7.27, 5.59], [1.43, 4.52, 6.56], [1.44, 1.79, 7.5], [1.44, 8.16, 8.34], [1.44, 5.45, 9.23], [1.4, 2.69, 10.24], [1.39, 9.11, 11.3], [1.45, 6.36, 11.8], [1.42, 3.67, 13.08], [1.45, 6.36, 14.34], [1.4, 9.11, 14.85], [1.4, 2.69, 15.9], [1.44, 5.45, 16.92], [1.44, 8.16, 17.81], [1.44, 1.79, 18.65], [1.43, 4.52, 19.59], [1.44, 7.27, 20.55], [1.44, 0.9, 21.4], [1.43, 3.62, 22.28], [1.43, 6.34, 23.22], [4.3, 6.34, 2.92], [4.3, 3.62, 3.86], [4.3, 0.89, 4.75], [4.3, 7.27, 5.6], [4.3, 4.52, 6.56], [4.3, 1.79, 7.51], [4.29, 8.18, 8.35], [4.29, 5.44, 9.23], [4.3, 2.72, 10.17], [4.3, 9.05, 11.22], [4.3, 6.34, 11.8], [4.3, 3.69, 13.07], [4.3, 6.34, 14.35], [4.3, 9.05, 14.92], [4.31, 2.72, 15.98], [4.29, 5.44, 16.92], [4.3, 8.18, 17.8], [4.3, 1.79, 18.64], [4.3, 4.52, 19.59], [4.3, 7.27, 20.55], [4.3, 0.9, 21.4], [4.3, 3.62, 22.28], [4.3, 6.34, 23.22], [7.16, 6.34, 2.92], [7.16, 3.62, 3.86], [7.16, 0.9, 4.74], [7.16, 7.27, 5.6], [7.17, 4.52, 6.56], [7.16, 1.79, 7.5], [7.16, 8.16, 8.34], [7.16, 5.44, 9.22], [7.21, 2.69, 10.25], [7.17, 9.07, 11.23], [7.15, 6.35, 11.8], [7.14, 3.74, 13.07], [7.15, 6.35, 14.35], [7.18, 9.07, 14.92], [7.21, 2.69, 15.9], [7.16, 5.45, 16.92], [7.16, 8.16, 17.81], [7.16, 1.79, 18.65], [7.17, 4.53, 19.59], [7.16, 7.27, 20.55], [7.16, 0.9, 21.4], [7.16, 3.62, 22.28], [7.16, 6.34, 23.22], [0.0, 4.57, 2.01], [-0.0, 1.77, 2.97], [0.0, 8.18, 3.75], [0.0, 5.44, 4.74], [0.0, 2.7, 5.7], [0.0, 0.0, 6.54], [0.0, 6.36, 7.4], [0.0, 3.59, 8.41], [0.01, 0.86, 9.32], [0.01, 7.32, 10.13], [0.01, 4.53, 11.04], [-0.01, 7.97, 13.07], [0.01, 4.54, 15.11], [0.01, 7.32, 16.02], [0.01, 0.86, 16.83], [0.0, 3.59, 17.74], [0.0, 6.36, 18.75], [0.0, 0.0, 19.61], [0.0, 2.7, 20.45], [0.0, 5.44, 21.41], [0.0, 8.18, 22.4], [0.0, 1.77, 23.18], [0.0, 4.57, 24.13], [2.86, 4.57, 2.02], [2.86, 1.77, 2.97], [2.87, 8.18, 3.74], [2.87, 5.44, 4.74], [2.87, 2.7, 5.69], [2.87, 0.0, 6.54], [2.87, 6.36, 7.4], [2.86, 3.61, 8.37], [2.83, 0.89, 9.38], [2.86, 7.31, 10.12], [2.85, 4.47, 11.07], [2.91, 1.86, 11.91], [2.88, 8.06, 13.07], [2.91, 1.87, 14.24], [2.85, 4.48, 15.07], [2.86, 7.31, 16.03], [2.84, 0.89, 16.77], [2.86, 3.61, 17.77], [2.87, 6.36, 18.75], [2.87, 0.01, 19.6], [2.87, 2.7, 20.45], [2.86, 5.44, 21.4], [2.87, 8.18, 22.41], [2.86, 1.77, 23.17], [2.86, 4.57, 24.13], [5.73, 4.57, 2.02], [5.73, 1.77, 2.97], [5.73, 8.18, 3.74], [5.73, 5.44, 4.74], [5.73, 2.7, 5.7], [5.72, 0.01, 6.55], [5.72, 6.36, 7.4], [5.74, 3.61, 8.38], [5.75, 0.9, 9.37], [5.72, 7.3, 10.11], [5.74, 4.48, 11.06], [5.72, 1.85, 11.91], [5.72, 8.06, 13.07], [5.72, 1.86, 14.24], [5.74, 4.48, 15.09], [5.72, 7.3, 16.04], [5.76, 0.9, 16.78], [5.74, 3.61, 17.77], [5.73, 6.36, 18.74], [5.73, 0.01, 19.6], [5.73, 2.7, 20.45], [5.73, 5.44, 21.4], [5.73, 8.18, 22.41], [5.73, 1.77, 23.17], [5.73, 4.57, 24.13], [-0.3, 1.47, 13.06]], "top_of_the_easiest_route_A": [[1.43, 5.4, 0.0], [1.43, 2.71, 1.27], [1.43, 0.0, 1.85], [1.43, 0.0, 24.29], [1.43, 2.71, 24.87], [4.3, 5.4, 0.0], [4.3, 2.71, 1.27], [4.3, 0.0, 1.85], [4.3, 0.0, 24.29], [4.3, 2.71, 24.87], [7.16, 5.4, 0.0], [7.16, 2.71, 1.27], [7.16, 0.0, 1.85], [7.16, 0.0, 24.29], [7.16, 2.71, 24.87], [0.0, 1.01, 0.0], [0.0, 7.2, 1.18], [0.0, 7.2, 24.96], [2.86, 1.01, 0.0], [2.86, 7.2, 1.18], [2.86, 7.2, 24.96], [5.73, 1.01, 0.0], [5.73, 7.2, 1.18], [5.73, 7.2, 24.96], [1.42, 6.33, 2.92], [1.42, 3.6, 3.86], [1.42, 0.88, 4.72], [1.42, 7.24, 5.57], [1.41, 4.47, 6.56], [1.42, 1.75, 7.5], [1.42, 8.14, 8.31], [1.42, 5.38, 9.21], [1.37, 2.66, 10.24], [1.33, 9.07, 11.27], [1.42, 6.33, 11.78], [1.49, 3.79, 13.06], [1.46, 6.39, 14.33], [1.49, 9.06, 14.9], [1.53, 2.8, 16.08], [1.46, 5.5, 16.92], [1.45, 8.2, 17.79], [1.46, 1.82, 18.65], [1.45, 4.56, 19.6], [1.45, 7.29, 20.54], [1.45, 0.92, 21.4], [1.44, 3.63, 22.28], [1.44, 6.35, 23.22], [4.29, 6.33, 2.92], [4.29, 3.6, 3.86], [4.28, 0.88, 4.73], [4.28, 7.24, 5.58], [4.28, 4.47, 6.56], [4.26, 1.75, 7.48], [4.24, 8.13, 8.3], [4.25, 5.38, 9.2], [4.3, 2.65, 10.22], [4.3, 9.05, 11.22], [4.26, 6.34, 11.78], [4.3, 3.71, 13.06], [4.33, 6.4, 14.33], [4.32, 9.11, 14.87], [4.35, 2.75, 15.96], [4.34, 5.49, 16.91], [4.33, 8.2, 17.8], [4.33, 1.82, 18.64], [4.33, 4.57, 19.61], [4.31, 7.29, 20.55], [4.31, 0.91, 21.4], [4.31, 3.63, 22.29], [4.3, 6.35, 23.23], [7.15, 6.33, 2.92], [7.15, 3.6, 3.86], [7.14, 0.88, 4.73], [7.14, 7.24, 5.58], [7.14, 4.48, 6.57], [7.14, 1.74, 7.49], [7.14, 8.11, 8.29], [7.14, 5.39, 9.19], [7.12, 2.59, 10.34], [7.09, 8.85, 10.99], [7.13, 6.3, 11.77], [7.16, 3.74, 13.06], [7.18, 6.37, 14.33], [7.2, 9.15, 14.81], [7.16, 2.75, 15.92], [7.18, 5.48, 16.9], [7.19, 8.21, 17.79], [7.18, 1.82, 18.64], [7.18, 4.56, 19.6], [7.18, 7.29, 20.55], [7.17, 0.91, 21.4], [7.17, 3.63, 22.29], [7.17, 6.35, 23.23], [-0.01, 4.56, 2.02], [-0.01, 1.76, 2.96], [-0.01, 8.16, 3.74], [-0.01, 5.41, 4.74], [-0.02, 2.66, 5.69], [-0.01, -0.03, 6.5], [-0.01, 6.32, 7.37], [-0.04, 3.52, 8.43], [-0.02, 0.84, 9.33], [0.03, 7.22, 10.05], [-0.03, 4.49, 11.01], [-0.03, 7.98, 13.03], [0.04, 4.53, 15.1], [0.01, 7.36, 16.0], [0.03, 0.93, 16.76], [-0.0, 3.65, 17.77], [0.02, 6.4, 18.74], [0.02, 0.03, 19.6], [0.01, 2.72, 20.45], [0.01, 5.46, 21.41], [0.01, 8.19, 22.4], [0.01, 1.78, 23.17], [0.0, 4.58, 24.13], [2.86, 4.56, 2.02], [2.86, 1.76, 2.96], [2.86, 8.16, 3.73], [2.85, 5.4, 4.74], [2.84, 2.67, 5.68], [2.84, -0.03, 6.5], [2.84, 6.32, 7.37], [2.84, 3.55, 8.38], [2.83, 0.87, 9.4], [2.83, 7.27, 10.09], [2.85, 4.42, 11.07], [2.85, 1.82, 11.95], [2.88, 8.1, 13.02], [2.88, 1.94, 14.27], [2.91, 4.57, 15.1], [2.9, 7.33, 16.02], [2.91, 0.91, 16.8], [2.93, 3.68, 17.82], [2.89, 6.39, 18.74], [2.88, 0.03, 19.59], [2.89, 2.73, 20.45], [2.88, 5.46, 21.41], [2.87, 8.19, 22.4], [2.87, 1.78, 23.17], [2.87, 4.58, 24.13], [5.72, 4.56, 2.02], [5.72, 1.76, 2.96], [5.72, 8.16, 3.74], [5.72, 5.41, 4.75], [5.72, 2.67, 5.69], [5.7, -0.02, 6.52], [5.7, 6.32, 7.38], [5.72, 3.52, 8.42], [5.67, 0.82, 9.27], [5.65, 7.21, 10.04], [5.69, 4.51, 11.0], [7.56, 1.35, 12.51], [5.77, 8.05, 13.03], [5.69, 1.92, 14.07], [5.75, 4.53, 15.06], [5.77, 7.37, 16.0], [5.77, 0.91, 16.76], [5.76, 3.65, 17.77], [5.76, 6.4, 18.74], [5.76, 0.02, 19.61], [5.75, 2.72, 20.45], [5.74, 5.46, 21.42], [5.74, 8.19, 22.4], [5.73, 1.78, 23.17], [5.73, 4.58, 24.13], [0.27, 2.02, 14.25]]}, "run_times": ["search for forms and paths on the learned potential PET-MAD (167 atoms): 2,782 s on 16 vCPUs (Intel Xeon).", "r²SCAN relaxations of forms, paths and saddles in the DFT code, 27 runs (127 to 167 atoms): 174 to 4,681 s each on 8 vCPUs (AMD EPYC, AMD EPYC 9755, Intel Xeon, Intel Xeon 6975P-C).", "search for forms and paths on the learned potential PET-MAD, 6 runs (127 to 167 atoms): 3 to 247 s each on 8 vCPUs (AMD EPYC, Intel Xeon).", "r²SCAN single point, with a search for lower electronic states, in the DFT code, 10 runs (167 atoms): 42 to 71 s each on one H100.", "PBEsol stresses of the perfect crystal, for its lattice, in the DFT code (2 atoms): 5 s on 16 vCPUs (AMD EPYC).", "PBEsol single point, with a search for lower electronic states, in the DFT code, 4 runs (167 atoms): 321 to 421 s each on 16 vCPUs (AMD EPYC, AMD EPYC 9755, Intel Xeon).", "RPBE stresses of the perfect crystal, for its lattice, in the DFT code (2 atoms): 7 s on 16 vCPUs (AMD EPYC).", "RPBE single point, with a search for lower electronic states, in the DFT code, 4 runs (167 atoms): 265 to 387 s each on 16 vCPUs (AMD EPYC, Intel Xeon).", "r²SCAN single point, with a search for lower electronic states, in the DFT code, 2 runs (128 to 168 atoms): 32 to 44 s each on one H200.", "PBEsol single point, with a search for lower electronic states, in the DFT code, 2 runs (128 to 168 atoms): 24 to 25 s each on one H200.", "RPBE single point, with a search for lower electronic states, in the DFT code (168 atoms): 22 s on one H200.", "r²SCAN single point, with a search for lower electronic states, in the DFT code, 6 runs (127 atoms): 196 to 388 s each on 16 vCPUs (AMD EPYC, AMD EPYC 9755, Intel Xeon 6975P-C).", "PBEsol single point, with a search for lower electronic states, in the DFT code, 3 runs (127 atoms): 18 to 35 s each on one H100.", "RPBE single point, with a search for lower electronic states, in the DFT code, 4 runs (127 to 128 atoms): 18 to 32 s each on one H100."]}